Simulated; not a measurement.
{"formula": "Ca2GdBiO6", "space_group": "R3", "property": "magnetic ordering temperature, exchange couplings and magnons", "method": {"name": "r²SCAN fit to collinear orders' energies, with a classical Monte Carlo", "program": "The DFT code and UppASD 6.0.2", "known_error": "Our tests had too few crystals with such spins to give its error."}, "notes": ["These values belong to the calculated collinear order, which may well not be the real one, and another order would have others.", "The couplings are from the energies of collinear orders, with the relaxed crystal held. 12 runs were made, in cells of up to 40 atoms. The k-meshes have 16 to 36 points.", "The Curie–Weiss temperature is much rougher than an ordering temperature, and can have the wrong sign where couplings compete.", "A coupling's neighbours are the number of such pairs that an atom of its first site has, on average.", "With the same couplings, quantum spins S would have mean-field and Curie–Weiss temperatures (S + 1)/S times as large as these classical ones.", "The model leaves out the spins' dipolar energy, which matters where they order at a few kelvin.", "The values leave out spin–orbit coupling.", "The remaining notes are on the crystal's structure and ground state.", "The gap in r²SCAN is typically 20 to 30% too narrow, by our tests.", "r²SCAN can choose the wrong magnetic order, or give one to a crystal that really has none."], "caution": "The crystal's structure or ground state is in some doubt; see the notes after the results.", "values": {"curie_temperature_K": null, "mean_field_temperature_K": 0.45, "curie_weiss_temperature_K": 0.45, "model_keeps_the_order": null, "magnon_bandwidth_meV": null, "mean_spins_with_what_they_induce_μB": {"Gd": 7.0}, "chief_couplings": [{"pair": "Gd–Gd", "distance_Å": 5.8, "neighbours": 6, "J_meV": 0.0}, {"pair": "Gd–Gd", "distance_Å": 6.01, "neighbours": 6, "J_meV": 0.03}, {"pair": "Gd–Gd", "distance_Å": 8.35, "neighbours": 6, "J_meV": 0.0}]}, "structure": {"cell": {"a": 5.796, "c": 14.974}, "sites": [["Ca", "3a", 0, 0, 0], ["Ca", "3a", 0, 0, 0.4971], ["Gd", "3a", 0, 0, 0.2203], ["Bi", "3a", 0, 0, 0.713], ["O", "9b", 0.0554, 0.3399, 0.7817], ["O", "9b", 0.0657, 0.6933, 0.2872]], "relaxed_in": "r²SCAN", "starting_structure": "a guess, made by putting other elements into another crystal's structure, and relaxing or resizing it with learned potentials"}, "ground_state": {"method": "r²SCAN", "program": "dft", "energy_above_hull_meV_per_atom": 6, "magnetic_order": "ferromagnetic", "kind_of_order_is_decided_in_this_method": false}, "notes_on_the_results": {"notes": ["They are fitted to E = −Σ J e·e over pairs of unit vectors, so a positive J favours parallel spins. There are 3 couplings, out to 8.3 Å, which take in those of longer bonds. The fit misses the energies by 0.00 meV per spin, where those energies span 0.15 meV per spin.", "All of one atom's couplings add up to: Gd +0.12 meV.", "Cooled in UppASD, the model ends in a spiral or canted state, under 0.01 meV per spin below this order. That gain is 0.9% of the cooled state's energy. In that state the Gd–Gd pairs at 6.01 Å that are parallel in this order have a mean cosine of +0.88, and the Gd–Gd pairs at 8.35 Å that are parallel in this order have a mean cosine of +0.57. The gain is under twice what the fit misses its own energies by, so it doesn't show which state is really lower.", "In a classical Monte Carlo (UppASD) the cooled state orders at 0.17 K, against 0.45 K in mean field. Since that state isn't the collinear order that was calculated, only the mean-field figure, which is nearly the same for both, is given as a value. In one direction the order has next to no stiffness, so the Monte Carlo's figure depends much on the shape of the sample that was simulated, and isn't given as a value.", "The remaining notes are on the crystal's structure and ground state.", "The magnetic order is undecided, since the lowest states are too close to rank with confidence.", "The gap depends on the order: in r²SCAN and on the same k-points, another state, with opposed spins and no net moment, has a gap that is 0.10 eV wider."]}, "run_times": {"this_property": ["r²SCAN single point, 10 runs (spin-polarised): from 16 s (20 atoms, 32 k-points) to 48 s (40 atoms, 3×3×3 k-mesh) on 16 vCPUs, summing to 4.2 min.", "r²SCAN single point, 2 runs (20 atoms, 32 k-points, spin-polarised): 17 to 18 s each on 4 vCPUs (Intel Xeon).", "UppASD, classical Heisenberg Monte Carlo temperature scan with the model's ground state (1 spin and 9 couplings per cell, supercells of some thousands of spins): 50 s on 16 vCPUs (AMD EPYC).", "Together these used 84 vCPU-minutes."]}}